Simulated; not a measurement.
{"film": "amorphous In–Al oxide (In:Al = 2:1)", "defect": "an oxygen vacancy", "series": "Oxygen vacancies in amorphous In–Al oxide (In:Al = 2:1), from site to site", "method": "Plane-wave PAW DFT in our DFT code, at the one k-point (¼, ¼, ¼) and at the film's own fixed lattice. r²SCAN found the structures, with the middle of a smooth cutoff at 330 eV in the searches and then at 540 eV. HSE06, DD-PBE0 and HISS are single points at those structures, at 510 eV. DD-PBE0 has 1/ε∞ = 0.284 of exact exchange, by the film's calculated ε∞, and HISS is a double range-separated hybrid. An even number of electrons was relaxed without spin, and then tested for a lower magnetic state in r²SCAN, but in the hybrids only at saddles with a narrow gap. \"HSE06, relaxed\" is no single point, but has each structure converged again in HSE06. At each charge DFT relaxed starting structures about the site, and for a full shell that stayed there a learned potential proposed more. The lowest form at the site was taken, which needn't be the lowest in the cell. Where hops were searched, it then settled, step by step, into any lower minimum that it reaches with its electrons kept, either over less than 0.2 eV or, if that minimum is no hop away, by a way no higher than its lowest hop. Values are for the settled form unless they say otherwise. A vacancy lies at that O site of the perfect film which is left over when all O are matched to those by the least movement, so it can move while trapped electrons stay on some of the same metals. An ionised one often settles at another site, and its main level then includes that move. Annealing, which wasn't done, would let an ionised one find lower sites and the glass close up further about it, and so raise its levels. Where no other start held two electrons, some moved metals or an O by 1 to 3 Å to make room for them, and how fast such a form arises is unknown. A hop moves an O or H by over 1.5 Å to another site, or changes what an H is bonded to. It keeps any trapped electrons at every minimum and saddle on its way, and in r²SCAN has a barrier back of at least 0.15 eV. Its barrier is r²SCAN's highest saddle over the start, with no zero-point energy or correction for images. Where it has several, those within 0.1 eV of that one were tested too, and some lower ones, as where its prefactor is large. Its rate adds the waiting time over any of them that lengthens the wait by a quarter or more in some method. An untested one may still be the slowest. A rate is along that one way, and counts no time in any minimum but the start. A hop's end may fall further. A single hop may be undone, so these aren't the activation energies of diffusion. Climbing-image nudged elastic bands (NEBs) ran towards the likeliest neighbouring minima. A saddle was sought at each hump, and any that converged was relaxed down both sides, until saddles, or NEBs with no hump, joined the two ends, or a few rounds had run. The lowest hops found are given, with each sort of end in turn. Rates are from harmonic transition-state theory with quantum modes and no thermal expansion, times Skodje and Truhlar's tunnelling factor for a parabolic barrier. A prefactor is one saddle's rate divided by exp(−barrier/kT), so it includes the zero-point energy, which the barrier leaves out. Every method's rate has r²SCAN's prefactor, in which any other mode within 15 cm⁻¹ of zero counts as 15. The modes are the whole cell's, at the lower cutoff. Structures and charges are r²SCAN's. A metal counts as bonded to O and to H within 2.65 and 2.45 Å for In and 2.35 and 2.2 Å for Al. A bond to O is broken or made if it passes that by 0.15 Å on both sides. Coordinates are in Å from the O, the vacant site, the H or the middle of two H.", "film's_making": "The film is modelled by 6 cubic and periodic cells of 150 atoms, with no surface and no hydrogen of their own. They're fully oxidised (In at +3, Al at +3), so no cation dopes them, and they have no carriers. A learned potential cooled each from a melt, at 30 K/ps from 1,900 to 700 K, at no pressure. Its cations began mixed at random, and cells so small can't show whether they would separate. r²SCAN relaxed the cells to zero pressure, though a cube keeps a shear stress, mostly of 1 to 2 GPa, and aged them: it put a vacancy (neutral, and +2) or a proton at each O, or a hydride beside each metal atom, relaxed, undid that and relaxed again, and kept forms that were over 0.04 eV lower with no O–O or metal–metal bond. A wider search can still find lower ones. A sputtered or ALD film isn't made so, and its structure may differ.", "known_errors": "A random sample of defects was repeated, across some tens of amorphous oxides of In or Sn with various other cations. At the same structures, 55 r²SCAN barriers differed in VASP by 0.04 eV (root mean square; 5% of their mean). Against the RPA at the same structures, 227 barriers differed by 14% of their mean in r²SCAN, 8% in HSE06, 7% in DD-PBE0 and 18% in HISS (root mean squares). On average r²SCAN's were 7% lower, and HISS's 7% higher. The following tests are of the same methods in amorphous In–Ga–Zn oxides, and not in this film. At 34 sites r²SCAN's search was repeated with twice the effort and another seed. Of their 50 lowest barriers, 37 stayed within 0.05 eV. The rest moved by a median of 24%, and three several-fold, mostly as the defect began in another form. At the full cutoff and with opposite finite differences, 12 hops' r²SCAN prefactors moved by 0.08 of a decade (root mean square; 20%), but the harmonic approximation itself wasn't tested. Converged again in cells eight times as large, in r²SCAN at the lower cutoff, 61 barriers moved by 0.10 eV (root mean square; 12% of their mean), and most where the defect rearranges the film widely. Nine more had saddles whose filled level lay over r²SCAN's conduction edge or within 0.3 eV of it, and at least four of those ionised. Even with their electrons kept at the defect, the nine fell by 25% on average (17% in HSE06 at those structures), and two by over 75%. ", "lab_check": "Nothing that this method gives for defects in this film has been checked against measurements. Against six measured amorphous oxides with Sn or Mg, HSE06's gaps were on average 31% too narrow, and HISS's and DD-PBE0's 12 and 15% off (root mean squares). What follows is of the same method in oxides of In, Ga and Zn alone. We found no measured barrier or rate that is known to be this defect's, so these values are unchecked. Models of films' anneals and transistors' drift that were built on like calculations have missed their tests against measurements.", "cell": {"atoms": "In40 Al20 O90", "side_Å": 12.32, "film's_density_g/cm³": 5.73}, "site": "cell 4, site 121 (In3Al), an O that was chosen at random, apart from its cell's others", "charges": [{"charge": "+2", "start": {"vacant_O_site_in_the_perfect_film,_which_isn't_the_chosen_one": {"its_metals_(and_how_many_O_each_has)": "Al at 1.79 Å (5 O), In at 2.07 Å (4 O), In at 2.21 Å (6 O)", "Bader_charge_e": -1.46, "electron's_potential_energy_over_the_mean_at_O_eV": 0.28}}, "search": "23 relaxations at neighbouring places, 61 NEBs and 62 saddles", "hops": [{"hop": "the vacancy moves", "saddles_on_the_way": 2, "at_the_highest": "a rearrangement on the way", "film's_change": {"furthest_move": "O by 1.72 Å", "move_over_0.5_Å": "2 O, 2 In and 1 Al", "bonds_broken": "6 In–O and 1 Al–O", "bonds_made": "6 In–O and 1 Al–O"}, "saddle": {"its_unstable_mode_moves_most": "In", "moving_O's_metals": "Al at 1.80 Å (5 O), In at 2.15 Å (5 O)", "atoms_within_3.5_Å_of_the_moving_O_xyz": "O 0.00 0.00 0.00; Al 1.49 -1.01 0.06; In -0.49 1.62 -1.32; In -2.10 -1.63 0.29; O 2.70 0.22 0.71; O 1.20 -1.81 1.79; O -2.06 -0.51 1.96; In 1.64 1.90 1.44; O 2.36 -0.50 -1.74; O -2.22 2.00 -0.08; O -2.06 -1.44 -1.70; In -1.75 1.51 1.98; O 0.95 2.88 -0.36; O -0.25 0.52 -3.06; O 1.87 -2.67 -0.61; O 0.19 1.80 2.95", "imaginary_wavenumber_cm⁻¹": 103}, "end": {"metals_about_the_emptied_site": "In4"}, "end_over_the_start_eV": {"r²SCAN": 0.5, "HSE06": 0.52, "DD-PBE0": 0.52, "HISS": 0.51, "HSE06, relaxed": 0.51}, "barrier_eV": {"r²SCAN": 0.9, "HSE06": 1.08, "DD-PBE0": 1.12, "HISS": 1.25, "HSE06, relaxed": 1.05}, "barrier's_range_across_methods": {"eV": 0.35, "percent_of_their_mean": 33}, "zero-point_change_eV": -0.08, "rates": {"100 °C": {"prefactor_THz": 540.0, "log10_of_the_rate_per_second": {"r²SCAN": 2.6, "HSE06": 0.2, "DD-PBE0": -0.4, "HISS": -2.2, "HSE06, relaxed": 0.5}, "range_in_decades": 4.8}, "250 °C": {"prefactor_THz": 430.0, "log10_of_the_rate_per_second": {"r²SCAN": 6.0, "HSE06": 4.3, "DD-PBE0": 3.8, "HISS": 2.6, "HSE06, relaxed": 4.5}, "range_in_decades": 3.4}, "400 °C": {"prefactor_THz": 400.0, "log10_of_the_rate_per_second": {"r²SCAN": 7.9, "HSE06": 6.5, "DD-PBE0": 6.2, "HISS": 5.2, "HSE06, relaxed": 6.7}, "range_in_decades": 2.6}}}, {"hop": "the vacancy moves", "saddles_on_the_way": 4, "film's_change": {"furthest_move": "O by 2.88 Å", "move_over_0.5_Å": "7 O, 2 In and 1 Al", "bonds_broken": "4 In–O and 2 Al–O", "bonds_made": "8 In–O and 1 Al–O"}, "saddle": {"its_unstable_mode_moves_most": "O", "moving_O's_metals": "Al at 1.70 Å (4 O), In at 2.07 Å (6 O)", "atoms_within_3.5_Å_of_the_moving_O_xyz": "O 0.00 0.00 0.00; Al 0.91 -0.99 1.05; In -1.02 1.76 -0.35; O 2.07 0.36 1.53; O -1.08 0.79 -2.28; O 1.35 -2.47 0.11; In 2.52 1.65 -0.09; O -0.72 2.38 1.84; O 0.74 3.10 -0.21; O 0.60 -1.79 2.61; O -2.10 -0.45 2.50; In 0.81 0.62 -3.28; O -3.09 -1.40 -0.74; O 0.16 -2.10 -2.78", "imaginary_wavenumber_cm⁻¹": 91}, "end": {"metals_about_the_emptied_site": "In3Al"}, "end_over_the_start_eV": {"r²SCAN": 0.27, "HSE06": 0.46, "DD-PBE0": 0.5, "HISS": 0.63, "HSE06, relaxed": 0.45}, "barrier_eV": {"r²SCAN": 0.92, "HSE06": 1.26, "DD-PBE0": 1.32, "HISS": 1.56, "HSE06, relaxed": 1.27}, "barrier's_range_across_methods": {"eV": 0.64, "percent_of_their_mean": 50}, "zero-point_change_eV": -0.12, "rates": {"100 °C": {"prefactor_THz": 1900.0, "log10_of_the_rate_per_second": {"r²SCAN": 2.9, "HSE06": -1.7, "DD-PBE0": -2.6, "HISS": -5.8, "HSE06, relaxed": -1.8}, "range_in_decades": 8.6}, "250 °C": {"prefactor_THz": 1400.0, "log10_of_the_rate_per_second": {"r²SCAN": 6.3, "HSE06": 3.0, "DD-PBE0": 2.4, "HISS": 0.1, "HSE06, relaxed": 2.9}, "range_in_decades": 6.1}, "400 °C": {"prefactor_THz": 1200.0, "log10_of_the_rate_per_second": {"r²SCAN": 8.2, "HSE06": 5.7, "DD-PBE0": 5.2, "HISS": 3.4, "HSE06, relaxed": 5.6}, "range_in_decades": 4.8}}, "notes": ["Its prefactor is unusually large, as the modes are much softer at the saddle. The harmonic rate may be too high, or another of its saddles may limit it."]}, {"hop": "the vacancy moves", "saddles_on_the_way": 1, "film's_change": {"furthest_move": "O by 2.81 Å", "move_over_0.5_Å": "8 O, 2 In and 1 Al", "bonds_broken": "6 In–O and 4 Al–O", "bonds_made": "8 In–O and 1 Al–O"}, "saddle": {"its_unstable_mode_moves_most": "O", "moving_O's_metals": "In at 2.04 Å (4 O), In at 2.24 Å (6 O), In at 2.31 Å (5 O)", "atoms_within_3.5_Å_of_the_moving_O_xyz": "O 0.00 0.00 0.00; In -1.08 -1.73 0.03; In -0.08 1.49 -1.66; In 1.52 1.35 1.10; O -0.14 2.54 0.50; In -1.92 1.67 1.19; O -2.11 1.69 -0.90; O 1.72 -2.02 1.51; O 3.10 0.15 0.51; O -1.65 -1.83 -1.98; Al 2.83 -1.74 0.04; O -1.54 -2.07 2.13; O 1.77 2.54 -1.34; O 0.25 0.24 -3.36; O 0.87 1.41 3.06", "imaginary_wavenumber_cm⁻¹": 71}, "end": {"metals_about_the_emptied_site": "InAl2"}, "end_over_the_start_eV": {"r²SCAN": 0.61, "HSE06": 0.74, "DD-PBE0": 0.75, "HISS": 0.79, "HSE06, relaxed": 0.73}, "barrier_eV": {"r²SCAN": 1.05, "HSE06": 1.04, "DD-PBE0": 1.01, "HISS": 0.93, "HSE06, relaxed": 1.04}, "barrier's_range_across_methods": {"eV": 0.12, "percent_of_their_mean": 12}, "zero-point_change_eV": 0.02, "rates": {"100 °C": {"prefactor_THz": 0.95, "log10_of_the_rate_per_second": {"r²SCAN": -2.3, "HSE06": -2.0, "DD-PBE0": -1.7, "HISS": -0.6, "HSE06, relaxed": -2.0}, "range_in_decades": 1.7}, "250 °C": {"prefactor_THz": 1.2, "log10_of_the_rate_per_second": {"r²SCAN": 1.9, "HSE06": 2.1, "DD-PBE0": 2.4, "HISS": 3.1, "HSE06, relaxed": 2.1}, "range_in_decades": 1.2}, "400 °C": {"prefactor_THz": 1.4, "log10_of_the_rate_per_second": {"r²SCAN": 4.3, "HSE06": 4.4, "DD-PBE0": 4.6, "HISS": 5.2, "HSE06, relaxed": 4.4}, "range_in_decades": 0.9}}}]}, {"charge": "0", "start": {"vacant_O_site_in_the_perfect_film": {"its_metals_(and_how_many_O_each_has)": "Al at 1.76 Å (4 O), In at 2.14 Å (5 O), In at 2.20 Å (6 O), In at 2.37 Å (6 O)", "Bader_charge_e": -1.46, "electron's_potential_energy_over_the_mean_at_O_eV": -0.6}, "trapped_electrons": {"of_the_highest_filled_level": "In with 4 O has 17% (and gains 0.54 e), In with 5 O has 11% (and gains 0.32 e)", "closest_of_those_metals": "In–In at 3.11 Å, against 3.56 in the perfect film"}}, "search": "15 relaxations at neighbouring places, 14 NEBs and 16 saddles", "ionising": "It can give electrons to the conduction band. In r²SCAN the lowest such way found has its top 0.54 eV over the start. That is only an upper bound, and has no rate, since the band lies well over its true edge at this k-point. That way is lower than any hop that was found at this charge, so in r²SCAN it would probably ionise first.", "hops": [{"hop": "the vacancy moves", "saddles_on_the_way": 2, "film's_change": {"furthest_move": "O by 3.35 Å", "move_over_0.5_Å": "5 O, 1 Al and 2 In", "bonds_broken": "9 In–O and 1 Al–O", "bonds_made": "7 In–O and 1 Al–O"}, "saddle": {"its_unstable_mode_moves_most": "O", "moving_O's_metals": "In at 2.06 Å (5 O), In at 2.15 Å (5 O), Al at 2.33 Å (4 O)", "atoms_within_3.5_Å_of_the_moving_O_xyz": "O 0.00 0.00 0.00; In -0.88 1.56 1.02; In 1.62 -1.22 0.71; Al -1.75 -1.26 0.90; O -1.71 -1.97 -0.71; In 0.83 0.75 -2.62; O -2.69 0.23 0.99; O 3.04 0.34 0.72; O 1.78 -2.35 -1.12; O -1.39 1.05 -2.72; O 0.91 2.72 1.58; O 1.69 -0.44 2.78; O 0.01 -1.27 -3.13; In -2.19 -0.84 -2.53", "imaginary_wavenumber_cm⁻¹": 196}, "end": {"trapped_electrons": {"of_the_highest_filled_level": "In with 3 O has 34% (and gains 0.99 e)"}, "metals_about_the_emptied_site": "In4"}, "end_over_the_start_eV": {"r²SCAN": -1.15, "HSE06": -1.25, "DD-PBE0": -1.31, "HISS": -1.5, "HSE06, relaxed": -1.24}, "barrier_eV": {"r²SCAN": 0.77, "HSE06": 0.73, "DD-PBE0": 0.72, "HISS": 0.71, "HSE06, relaxed": 0.72}, "barrier's_range_across_methods": {"eV": 0.05, "percent_of_their_mean": 7}, "zero-point_change_eV": -0.01, "rates": {"100 °C": {"prefactor_THz": 5.9, "log10_of_the_rate_per_second": {"HSE06": 3.0, "DD-PBE0": 3.1, "HISS": 3.1, "HSE06, relaxed": 3.1}, "range_in_decades": 0.2}, "250 °C": {"prefactor_THz": 5.8, "log10_of_the_rate_per_second": {"HSE06": 5.8, "DD-PBE0": 5.9, "HISS": 5.9, "HSE06, relaxed": 5.9}, "range_in_decades": 0.1}, "400 °C": {"prefactor_THz": 5.8, "log10_of_the_rate_per_second": {"HSE06": 7.3, "DD-PBE0": 7.4, "HISS": 7.4, "HSE06, relaxed": 7.4}, "range_in_decades": 0.1}}}], "notes": ["The search went on past any minimum in which its electrons stayed on the same two metals, or in the same lone pair of a Sn, Sb or Ge, and counted that as its own site.", "At the start, in r²SCAN, the highest filled level lies over the conduction edge or within 0.3 eV of it, so in a larger cell the band may take its electrons."]}], "note_on_the_runs": "A run of rough relaxations has up to four, with the time of all and the steps of the longest.", "run_times": ["rough r²SCAN relaxations of a search, in our DFT code, 14 runs (149 atoms): 157 to 906 s each on 4 vCPUs (AMD EPYC, Intel Xeon).", "rough r²SCAN bands, with their saddles and descents, in our DFT code, 75 runs (149 atoms): 141 to 2,822 s each on 4 vCPUs (AMD EPYC, AMD EPYC 9755, Intel Xeon).", "r²SCAN saddle search and single point, in our DFT code, 5 runs (149 atoms): 163 to 465 s each on 8 vCPUs (AMD EPYC, Intel Xeon).", "single points in HSE06, DD-PBE0, HISS, with the search for lower states, in our DFT code, 7 runs (149 atoms): 550 to 1,319 s each on 16 vCPUs (AMD EPYC, AMD EPYC 9755, Intel Xeon, Intel Xeon 6975P-C).", "HSE06 saddle search and single point, in our DFT code, 4 runs (149 atoms): 664 to 1,844 s each on 16 vCPUs (AMD EPYC, Intel Xeon, Intel Xeon 6975P-C).", "r²SCAN relaxation and single point, in our DFT code, 4 runs (149 atoms): 154 to 281 s each on 8 vCPUs (AMD EPYC, Intel Xeon).", "HSE06 relaxation and single point, in our DFT code, 4 runs (149 atoms): 393 to 943 s each on 16 vCPUs (AMD EPYC, Intel Xeon).", "the whole cell's rough r²SCAN force constants, by finite differences, in our DFT code, 6 runs (149 atoms): 2,009 to 4,912 s each on 16 vCPUs (AMD EPYC).", "single points in HSE06, DD-PBE0, HISS, with the search for lower states, in our DFT code (149 atoms): 989 s on 32 vCPUs (AMD EPYC).", "the whole cell's rough r²SCAN force constants, by finite differences, in our DFT code, 3 runs (149 atoms): 126 to 172 s each on one H100.", "single points in r²SCAN, HSE06, DD-PBE0, HISS, with the search for lower states, in our DFT code, 5 runs (149 atoms): 35 to 56 s each on one H100."]}